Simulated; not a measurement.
{"material": "P6₃/mmc Ti₂AlC(0001) on P-4m2 AlInP₂(112) [zincblende (110)]", "family": "metals on semiconductors and insulators", "design": {"substrate": "AlInP2", "film": "Ti2AlC", "fit": 1}, "method": "One abrupt interface between two stoichiometric slabs in vacuum, at 0 K, with the film strained to the substrate. Indices are on the axes of each space group's standard setting. Each crystal was relaxed beforehand in r²SCAN+rVV10 in VASP. The learned potential PET-MAD ranked its faces and endings, and with D3 chose the arrangement, and but for magnetic metals and some other magnets set the film's thinning and inner displacements and each slab's far face, which DFT holds as they are. r²SCAN+rVV10 in our DFT code (PAW, 480 eV, dipole correction) relaxed up to 6 Å on each side of the interface, and the same atoms of each slab alone, for up to three pairs of endings. The values are those of the pair with the highest work of separation less the cost of its two cuts, which is the potential's less what the bare slabs gain in DFT. Band edges are those of the unstrained bulk crystals in HSE06, plus any spin–orbit shift from r²SCAN in VASP, lined up by the atoms' potentials in each slab's middle, and followed to the interface along any field there.", "check_against_measurements": {"summary": "The barriers were compared with published measurements on 249 pairs, whatever face was measured and with a pair's two barriers related by its measured gap, and were 0.45 eV off for electrons and 0.53 for holes (root mean square), with the largest misses on wide gaps. Their differences between two substrates under one metal beat predicting none, though for electrons only narrowly without the gaps of over 5 eV, but those between two metals on one substrate didn't: they were 0.44 eV off against 0.38, though 70% of those measured at 0.2 eV or more had the right sign. The works were compared with those of 62 pairs, mostly from liquid drops on ceramics or glass and then raised by 28% (the median by which the solid metals' calculated surface energies exceed their liquids' measured surface tensions), and were 0.76 J/m² too high on average, most of all on nitrides, SiC and diamond, and their differences were worse than predicting none (1.04 against 0.54 J/m²). The dipole is unchecked. Where two metals' barriers were calculated to differ by 0.65 eV or more, the measured difference was typically a third of that, so a ranking of metals is the calculation's, and may not hold in real contacts. The 25 electron barriers that were calculated at 0.6 eV or less, with 1.5 eV or more for holes, were 0.5 eV too low on average. About a fifth of the library was added after this comparison: most of its magnets, ordered alloys and semimetals, every crystal of over 24 atoms, and those with Pr, Nd or a noble gas. Eleven electron barriers with those metals, seven of them Cr's, were then 0.77 eV off, or 0.43 without Cr on BN, which was 2.2 eV too low. Three more were stopped unfinished.", "properties": {"electron barrier": {"bar": "missed, with an error in a change of substrate of 0.63 eV, against a bar of 0.40 and 1.31 for predicting no change", "least_change_taken_as_resolved": "0.65 eV"}, "hole barrier": {"bar": "missed, with an error in a change of substrate of 0.80 eV, against a bar of 0.40 and 1.71 for predicting no change", "least_change_taken_as_resolved": "0.8 eV"}}, "failed": {"a barrier's change between two metals on one substrate": "an error of 0.44 eV, against a bar of 0.40 and 0.38 for predicting no change", "work of separation": "an error in a change of 1.04 J/m², against a bar of 0.45 and 0.54 for predicting no change"}}, "known_limit": "Against measurements of liquid metals on crystals with a gap, this method's works of separation did worse than predicting no change. They are those of ideal, clean faces, and can be many times the measured ones, above all on diamond, SiC and nitrides.", "warnings": ["AlInP₂ is a small ordered cell, which stands for a crystal whose mixed atoms are usually disordered. Its gap and band edges may differ from a random one's by a few tenths of an eV.", "Nothing tests how far the two crystals would react in time, or whether this interface could be grown. Other faces, endings or oxygen contents can give very different values."], "substrate": {"formula": "AlInP2", "space_group": "P-4m2", "lattice_lengths_A": [4.0, 4.0, 5.688], "face": "(112)", "cells_in_the_ending": 1, "outer_planes_before_relaxing": "AlInP₂, AlInP₂ at 2.1 Å", "on_the_relaxed_bare_face": "each element's outermost atom lies at a depth of 0.0 Å for P, 0.7 Å for In and 0.7 Å for Al", "hse06_gap_eV": 2.19, "r2scan_rvv10_gap_without_spin_orbit_coupling_eV": 1.84, "spin_orbit_coupling_included": true, "bare_ionisation_energy_eV": 5.84, "bare_electron_affinity_eV": 3.65}, "film": {"formula": "Ti2AlC", "space_group": "P6_3/mmc", "lattice_lengths_A": [3.052, 3.052, 13.682], "face": "(0001)", "cells_in_the_ending": 1, "outer_planes_before_relaxing": "Ti, C at 1.1 Å, Ti at 2.3 Å", "on_the_relaxed_bare_face": "each element's outermost atom lies at a depth of 0.0 Å for Ti, 1.1 Å for C and 4.5 Å for Al", "note": "The lattice lengths are the unstrained crystal's, and the bare levels the strained film's.", "bare_work_function_eV": 4.8}, "fit": "11 cells of Ti₂AlC(0001) on 2 of AlInP₂(112), with [5-4-10] along [11-1], in 90.7 Å² and 160 atoms; the film is strained by +4.3% and −2.0% in the plane and −0.5% along its normal", "values": {"electron_barrier_eV": 0.8, "hole_barrier_eV": 1.38, "work_of_separation_J_per_m2": 3.12, "shortest_distance_across_A": 2.48, "interface_dipole_eV": 0.35}, "standard_errors": {}, "definitions": {"electron_barrier_eV": "The substrate's conduction edge less the Fermi level.", "hole_barrier_eV": "The Fermi level less the substrate's valence edge.", "work_of_separation_J_per_m2": "The energy to part the interface into two relaxed slabs, with the film still strained.", "shortest_distance_across_A": "The shortest distance between an atom of the substrate and one of the film.", "interface_dipole_eV": "How far joining raises the film's levels against the substrate's, from where a common vacuum level puts them."}, "search": ["the learned potential PET-MAD, with D3's dispersion, relaxed 64 placings of 2 pairs of endings, and has a work of separation of 3.19 J/m² for this one", "AlInP₂ ends, before relaxing and in one cell of its face, in AlInP₂, AlInP₂ at 2.1 Å", "Ti₂AlC ends, before relaxing and in one cell of its face, in Ti, C at 1.1 Å, Ti at 2.3 Å", "AlInP₂'s indices are on its ordered cell's axes, and its (112) is the (110) face of its parent zincblende"], "other_endings": [], "bonding": "shortest distance across 2.48 Å (Ti–P, the film's atom first); contacts within 1.17 times their covalent radii and 0.7 Å of both atoms' shortest: Ti–P 13.2 per nm² at 2.48–3.06 Å, Ti–In 6.6 per nm² at 2.68–3.14 Å, Ti–Al 6.6 per nm² at 2.74–3.07 Å", "structure": {"cell_A": [[0.0, 8.022, 0.0], [-11.313, 0.0, 0.0], [0.0, 0.0, 43.2]], "symbols": "P In Al P P In Al P P In Al P P In Al P P In Al P P In Al P P In Al P P In Al P P In Al P P In Al P P In Al P P In Al P P In Al P P In Al P P In Al P P In Al P P In Al P P In Al P Al Ti C Ti Al Ti C Ti Al Ti C Ti Al Ti C Ti Al Ti C Ti Al Ti C Ti Al Ti C Ti Al Ti C Ti Al Ti C Ti Al Ti C Ti Al Ti C Ti Al Ti C Ti Al Ti C Ti Al Ti C Ti Al Ti C Ti Al Ti C Ti Al Ti C Ti Al Ti C Ti Al Ti C Ti Al Ti C Ti Al Ti C Ti Al Ti C Ti", "substrate_atoms": 72, "positions_from_the_learned_potential_A": [[-1.48, 5.84, 6.73], [-6.05, 7.99, 7.41], [-0.42, 3.91, 7.46], [-1.68, 2.04, 6.89], [-4.26, 3.85, 8.93], [-2.83, 5.94, 8.91], [-2.84, 1.95, 8.95], [-4.23, 0.02, 9.12], [-1.43, 1.86, 10.91], [-5.68, 3.96, 11.05], [-5.67, 7.96, 11.04], [-1.46, 6.05, 11.08], [-4.24, 7.88, 12.93], [-2.83, 1.95, 13.02], [-2.83, 5.96, 13.02], [-4.24, 4.05, 13.11], [-1.41, 5.88, 14.94], [-5.66, 7.98, 15.03], [-5.66, 3.97, 15.03], [-1.41, 2.05, 15.12], [-4.24, 3.89, 16.94], [-2.83, 5.98, 17.03], [-2.83, 1.97, 17.03], [-4.24, 0.06, 17.12], [-1.53, 1.88, 19.03], [-5.57, 4.0, 19.08], [-5.66, 8.02, 18.99], [-1.42, 6.01, 19.17], [-4.2, 7.89, 20.86], [-2.84, 2.01, 21.26], [-2.78, 6.02, 21.13], [-4.31, 4.11, 21.33], [-1.61, 6.23, 23.23], [-5.34, 7.28, 22.97], [-6.03, 4.07, 23.07], [-1.2, 2.54, 23.24], [-7.13, 5.84, 6.73], [-0.39, 7.99, 7.41], [-6.08, 3.91, 7.46], [-7.33, 2.04, 6.89], [-9.92, 3.85, 8.93], [-8.49, 5.94, 8.91], [-8.5, 1.95, 8.95], [-9.89, 0.02, 9.12], [-7.09, 1.86, 10.91], [-0.03, 3.96, 11.05], [-0.02, 7.96, 11.04], [-7.11, 6.05, 11.08], [-9.9, 7.88, 12.93], [-8.48, 1.95, 13.02], [-8.48, 5.96, 13.02], [-9.9, 4.05, 13.11], [-7.07, 5.88, 14.94], [-0.0, 7.98, 15.03], [-0.0, 3.97, 15.03], [-7.07, 2.05, 15.12], [-9.9, 3.89, 16.94], [-8.48, 5.98, 17.03], [-8.48, 1.97, 17.03], [-9.9, 0.06, 17.12], [-7.02, 1.93, 18.93], [-0.04, 3.9, 18.99], [-0.12, 7.99, 18.94], [-7.02, 6.08, 19.15], [-9.91, 7.95, 20.71], [-8.37, 1.93, 21.05], [-8.56, 6.03, 20.95], [-9.83, 4.05, 20.98], [-7.95, 5.86, 23.23], [-10.82, 0.31, 22.95], [-10.99, 4.43, 22.99], [-6.96, 1.6, 23.2], [-8.13, 6.31, 36.47], [-9.5, 5.13, 34.25], [-7.78, 4.65, 33.1], [-8.13, 6.35, 31.96], [-9.49, 5.16, 29.72], [-8.12, 6.38, 27.45], [-7.78, 4.65, 26.36], [-9.46, 5.12, 25.22], [-10.19, 0.48, 36.47], [-0.24, 7.32, 34.25], [-9.84, 6.84, 33.1], [-10.19, 0.52, 31.96], [-0.24, 7.35, 29.72], [-10.17, 0.52, 27.44], [-9.82, 6.83, 26.3], [-0.28, 7.22, 25.28], [-9.16, 3.39, 36.47], [-10.53, 2.21, 34.25], [-8.81, 1.73, 33.1], [-9.16, 3.44, 31.96], [-10.52, 2.24, 29.72], [-9.17, 3.42, 27.45], [-8.83, 1.72, 26.26], [-10.59, 2.22, 25.17], [-1.96, 7.77, 36.47], [-3.33, 6.59, 34.25], [-1.61, 6.11, 33.1], [-1.96, 7.81, 31.96], [-3.32, 6.62, 29.72], [-1.97, 7.81, 27.48], [-1.63, 6.08, 26.41], [-3.31, 6.57, 25.2], [-0.93, 2.66, 36.47], [-2.3, 1.48, 34.25], [-0.58, 1.0, 33.1], [-0.93, 2.71, 31.96], [-2.29, 1.51, 29.72], [-0.92, 2.7, 27.47], [-0.6, 0.98, 26.32], [-2.29, 1.5, 25.21], [-11.21, 5.58, 36.47], [-1.27, 4.4, 34.25], [-10.87, 3.92, 33.1], [-11.21, 5.62, 31.96], [-1.26, 4.43, 29.72], [-11.2, 5.61, 27.49], [-10.88, 3.91, 26.34], [-1.28, 4.4, 25.17], [-5.04, 7.04, 36.47], [-6.41, 5.86, 34.25], [-4.7, 5.38, 33.1], [-5.04, 7.08, 31.96], [-6.41, 5.89, 29.72], [-5.05, 7.09, 27.47], [-4.68, 5.38, 26.36], [-6.38, 5.83, 25.2], [-4.01, 1.93, 36.47], [-5.39, 0.75, 34.25], [-3.67, 0.27, 33.1], [-4.01, 1.98, 31.96], [-5.38, 0.78, 29.72], [-4.01, 1.97, 27.48], [-3.67, 0.26, 26.31], [-5.42, 0.79, 25.25], [-2.99, 4.85, 36.47], [-4.36, 3.67, 34.25], [-2.64, 3.19, 33.1], [-2.99, 4.9, 31.96], [-4.35, 3.7, 29.72], [-2.98, 4.88, 27.49], [-2.63, 3.18, 26.34], [-4.37, 3.69, 25.28], [-7.1, 1.2, 36.47], [-8.47, 0.02, 34.25], [-6.76, 7.56, 33.1], [-7.1, 1.25, 31.96], [-8.46, 0.06, 29.72], [-7.13, 1.25, 27.46], [-6.76, 7.58, 26.29], [-8.45, 0.03, 25.09], [-6.07, 4.12, 36.47], [-7.44, 2.94, 34.25], [-5.73, 2.46, 33.1], [-6.07, 4.17, 31.96], [-7.44, 2.97, 29.72], [-6.07, 4.18, 27.51], [-5.73, 2.48, 26.36], [-7.41, 2.95, 25.22]], "relaxed_positions_A": [[-1.48, 5.84, 6.73], [-6.05, 7.99, 7.41], [-0.42, 3.91, 7.46], [-1.68, 2.04, 6.89], [-4.26, 3.85, 8.93], [-2.83, 5.94, 8.91], [-2.84, 1.95, 8.95], [-4.23, 0.02, 9.12], [-1.43, 1.86, 10.91], [-5.68, 3.96, 11.05], [-5.67, 7.96, 11.04], [-1.46, 6.05, 11.08], [-4.24, 7.88, 12.93], [-2.83, 1.95, 13.02], [-2.83, 5.96, 13.02], [-4.24, 4.05, 13.11], [-1.41, 5.88, 14.94], [-5.66, 7.98, 15.03], [-5.66, 3.97, 15.03], [-1.41, 2.05, 15.12], [-4.24, 3.89, 16.94], [-2.83, 5.98, 17.03], [-2.83, 1.97, 17.03], [-4.24, 0.06, 17.12], [-1.53, 1.87, 19.03], [-5.58, 3.99, 19.08], [-5.66, 8.01, 19.0], [-1.42, 6.02, 19.16], [-4.19, 7.89, 20.85], [-2.83, 2.01, 21.3], [-2.78, 6.02, 21.14], [-4.29, 4.11, 21.28], [-1.68, 6.3, 23.28], [-5.23, 7.33, 23.03], [-5.91, 4.04, 23.08], [-1.18, 2.54, 23.27], [-7.13, 5.84, 6.73], [-0.39, 7.99, 7.41], [-6.08, 3.91, 7.46], [-7.33, 2.04, 6.89], [-9.92, 3.85, 8.93], [-8.49, 5.94, 8.91], [-8.5, 1.95, 8.95], [-9.89, 0.02, 9.12], [-7.09, 1.86, 10.91], [-0.03, 3.96, 11.05], [-0.02, 7.96, 11.04], [-7.11, 6.05, 11.08], [-9.9, 7.88, 12.93], [-8.48, 1.95, 13.02], [-8.48, 5.96, 13.02], [-9.9, 4.05, 13.11], [-7.07, 5.88, 14.94], [0.0, 7.98, 15.03], [0.0, 3.97, 15.03], [-7.07, 2.05, 15.12], [-9.9, 3.89, 16.94], [-8.48, 5.98, 17.03], [-8.48, 1.97, 17.03], [-9.9, 0.06, 17.12], [-7.02, 1.92, 18.93], [-0.04, 3.9, 19.0], [-0.1, 8.0, 18.96], [-7.03, 6.08, 19.15], [-9.88, 7.94, 20.73], [-8.35, 1.94, 21.08], [-8.54, 6.0, 20.98], [-9.83, 4.04, 20.99], [-7.91, 5.72, 23.27], [-10.76, 0.28, 22.98], [-10.94, 4.41, 23.03], [-7.02, 1.52, 23.25], [-8.15, 6.36, 36.52], [-9.52, 5.18, 34.29], [-7.8, 4.7, 33.14], [-8.15, 6.4, 32.0], [-9.51, 5.21, 29.76], [-8.14, 6.4, 27.48], [-7.8, 4.68, 26.39], [-9.49, 5.14, 25.26], [-10.21, 0.52, 36.52], [-0.26, 7.36, 34.29], [-9.86, 6.88, 33.14], [-10.21, 0.57, 32.0], [-0.26, 7.4, 29.76], [-10.2, 0.54, 27.46], [-9.85, 6.85, 26.33], [-0.3, 7.23, 25.28], [-9.18, 3.44, 36.52], [-10.55, 2.26, 34.29], [-8.83, 1.78, 33.14], [-9.18, 3.48, 32.0], [-10.54, 2.29, 29.76], [-9.19, 3.44, 27.49], [-8.84, 1.75, 26.28], [-10.61, 2.25, 25.19], [-1.98, 7.82, 36.52], [-3.35, 6.63, 34.29], [-1.63, 6.15, 33.14], [-1.98, 7.86, 32.0], [-3.34, 6.67, 29.76], [-1.99, 7.83, 27.5], [-1.65, 6.09, 26.43], [-3.35, 6.58, 25.25], [-0.95, 2.71, 36.52], [-2.32, 1.53, 34.29], [-0.61, 1.05, 33.14], [-0.95, 2.76, 32.0], [-2.31, 1.56, 29.76], [-0.95, 2.7, 27.51], [-0.63, 1.0, 26.32], [-2.36, 1.52, 25.23], [-11.23, 5.63, 36.52], [-1.29, 4.45, 34.29], [-10.89, 3.97, 33.14], [-11.23, 5.67, 32.0], [-1.29, 4.48, 29.76], [-11.23, 5.62, 27.52], [-10.91, 3.92, 26.38], [-1.3, 4.41, 25.22], [-5.06, 7.09, 36.52], [-6.43, 5.91, 34.29], [-4.72, 5.42, 33.14], [-5.06, 7.13, 32.0], [-6.43, 5.94, 29.76], [-5.08, 7.11, 27.51], [-4.71, 5.39, 26.41], [-6.4, 5.84, 25.23], [-4.04, 1.98, 36.52], [-5.41, 0.8, 34.29], [-3.69, 0.32, 33.14], [-4.04, 2.03, 32.0], [-5.4, 0.83, 29.76], [-4.04, 1.98, 27.52], [-3.71, 0.27, 26.36], [-5.42, 0.84, 25.27], [-3.01, 4.9, 36.52], [-4.38, 3.72, 34.29], [-2.66, 3.24, 33.14], [-3.01, 4.94, 32.0], [-4.37, 3.75, 29.76], [-3.0, 4.9, 27.53], [-2.65, 3.19, 26.38], [-4.38, 3.7, 25.32], [-7.12, 1.25, 36.52], [-8.49, 0.07, 34.29], [-6.78, 7.61, 33.14], [-7.12, 1.3, 32.0], [-8.48, 0.1, 29.76], [-7.16, 1.28, 27.48], [-6.78, 7.61, 26.31], [-8.48, 0.06, 25.12], [-6.09, 4.17, 36.52], [-7.46, 2.99, 34.29], [-5.75, 2.51, 33.14], [-6.09, 4.21, 32.0], [-7.46, 3.02, 29.76], [-6.1, 4.19, 27.54], [-5.76, 2.51, 26.4], [-7.45, 3.0, 25.21]], "largest_force_eV_per_A": 0.033}, "run_times": ["structure search with the learned potential PET-MAD and D3 (160 atoms): 350 s on 16 vCPUs (AMD EPYC).", "r²SCAN+rVV10 potentials and edges of a bulk crystal in our DFT code (4 atoms): 5 s on 16 vCPUs (AMD EPYC).", "HSE06 band edges of a bulk crystal in our DFT code (4 atoms): 7 s on 16 vCPUs (AMD EPYC).", "r²SCAN+rVV10 relaxation of a slab in our DFT code, 3 runs (72 to 160 atoms): 63 to 266 s each on 16 vCPUs (Intel Xeon).", "r²SCAN+rVV10 single point of a slab in our DFT code, 3 runs (72 to 160 atoms): 43 to 317 s each on 16 vCPUs (AMD EPYC, Intel Xeon)."]}